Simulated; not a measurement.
{"film": "amorphous In–W oxide (In:W = 5:1)", "defect": "an oxygen vacancy", "series": "Oxygen vacancies in amorphous In–W oxide (In:W = 5:1), from site to site", "method": "Plane-wave PAW DFT in our DFT code, at the one k-point (¼, ¼, ¼) and at the film's own fixed lattice. r²SCAN found the structures, with the middle of a smooth cutoff at 330 eV in the searches and then at 540 eV. HSE06, DD-PBE0 and HISS are single points at those structures, at 510 eV. DD-PBE0 has 1/ε∞ = 0.258 of exact exchange, by the film's calculated ε∞, and HISS is a double range-separated hybrid. An even number of electrons was relaxed without spin, and then tested for a lower magnetic state in r²SCAN, but in the hybrids' single points only at saddles with a narrow gap, and where W has about a fifth or more of r²SCAN's highest filled level. \"HSE06, relaxed\" is no single point, but has each structure converged again in HSE06. At each charge DFT relaxed starting structures about the site, and for a full shell that stayed there a learned potential proposed more. The lowest form at the site was taken, which needn't be the lowest in the cell. Where hops were searched, it then settled, step by step, into any lower minimum that it reaches with its electrons kept, either over less than 0.2 eV or, if that minimum is no hop away, by a way no higher than its lowest hop. Values are for the settled form unless they say otherwise. No search was made for single electrons on one or two W ions, which r²SCAN may not hold. A vacancy lies at that O site of the perfect film which is left over when all O are matched to those by the least movement, so it can move while trapped electrons stay on some of the same metals. An ionised one often settles at another site, and its main level then includes that move. Annealing, which wasn't done, would let an ionised one find lower sites and the glass close up further about it, and so raise its levels. Where no other start held two electrons, some moved metals or an O by 1 to 3 Å to make room for them, and how fast such a form arises is unknown. A hop moves an O or H by over 1.5 Å to another site, or changes what an H is bonded to. It keeps any trapped electrons at every minimum and saddle on its way, and in r²SCAN has a barrier back of at least 0.15 eV. Its barrier is r²SCAN's highest saddle over the start, with no zero-point energy or correction for images. Where it has several, those within 0.1 eV of that one were tested too, and some lower ones, as where its prefactor is large. Its rate adds the waiting time over any of them that lengthens the wait by a quarter or more in some method. An untested one may still be the slowest. A rate is along that one way, and counts no time in any minimum but the start. A hop's end may fall further. A single hop may be undone, so these aren't the activation energies of diffusion. Climbing-image nudged elastic bands (NEBs) ran towards the likeliest neighbouring minima. A saddle was sought at each hump, and any that converged was relaxed down both sides, until saddles, or NEBs with no hump, joined the two ends, or a few rounds had run. The lowest hops found are given, with each sort of end in turn. Rates are from harmonic transition-state theory with quantum modes and no thermal expansion, times Skodje and Truhlar's tunnelling factor for a parabolic barrier. A prefactor is one saddle's rate divided by exp(−barrier/kT), so it includes the zero-point energy, which the barrier leaves out. Every method's rate has r²SCAN's prefactor, in which any other mode within 15 cm⁻¹ of zero counts as 15. The modes are the whole cell's, at the lower cutoff. Structures and charges are r²SCAN's. A metal counts as bonded to O and to H within 2.65 and 2.45 Å for In and 2.55 and 2.25 Å for W. A bond to O is broken or made if it passes that by 0.15 Å on both sides. Coordinates are in Å from the O, the vacant site, the H or the middle of two H.", "film's_making": "The film is modelled by 6 cubic and periodic cells of 165 atoms, with no surface and no hydrogen of their own. They're fully oxidised (In at +3, W at +6), so no cation dopes them, and they have no carriers. A learned potential cooled each from a melt, at 30 K/ps from 1,900 to 700 K, at no pressure. Its cations began mixed at random, and cells so small can't show whether they would separate. r²SCAN relaxed the cells to zero pressure, though a cube keeps a shear stress, mostly of 1 to 2 GPa, and aged them: it put a vacancy (neutral, and +2) or a proton at each O, or a hydride beside each metal atom, relaxed, undid that and relaxed again, and kept forms that were over 0.04 eV lower with no O–O or metal–metal bond. A wider search can still find lower ones. A sputtered or ALD film isn't made so, and its structure may differ.", "known_errors": "A random sample of defects was repeated, across some tens of amorphous oxides of In or Sn with various other cations. At the same structures, 55 r²SCAN barriers differed in VASP by 0.04 eV (root mean square; 5% of their mean). Against the RPA at the same structures, 227 barriers differed by 14% of their mean in r²SCAN, 8% in HSE06, 7% in DD-PBE0 and 18% in HISS (root mean squares). On average r²SCAN's were 7% lower, and HISS's 7% higher. The following tests are of the same methods in amorphous In–Ga–Zn oxides, and not in this film. At 34 sites r²SCAN's search was repeated with twice the effort and another seed. Of their 50 lowest barriers, 37 stayed within 0.05 eV. The rest moved by a median of 24%, and three several-fold, mostly as the defect began in another form. At the full cutoff and with opposite finite differences, 12 hops' r²SCAN prefactors moved by 0.08 of a decade (root mean square; 20%), but the harmonic approximation itself wasn't tested. Converged again in cells eight times as large, in r²SCAN at the lower cutoff, 61 barriers moved by 0.10 eV (root mean square; 12% of their mean), and most where the defect rearranges the film widely. Nine more had saddles whose filled level lay over r²SCAN's conduction edge or within 0.3 eV of it, and at least four of those ionised. Even with their electrons kept at the defect, the nine fell by 25% on average (17% in HSE06 at those structures), and two by over 75%. ", "lab_check": "Nothing that this method gives for defects in this film has been checked against measurements. Against six measured amorphous oxides with Sn or Mg, HSE06's gaps were on average 31% too narrow, and HISS's and DD-PBE0's 12 and 15% off (root mean squares). What follows is of the same method in oxides of In, Ga and Zn alone. We found no measured barrier or rate that is known to be this defect's, so these values are unchecked. Models of films' anneals and transistors' drift that were built on like calculations have missed their tests against measurements.", "cell": {"atoms": "In50 W10 O105", "side_Å": 13.13, "film's_density_g/cm³": 6.73}, "site": "cell 3, site 161 (In4), an O that was chosen at random, apart from its cell's others", "charges": [{"charge": "+2", "start": {"vacant_O_site_in_the_perfect_film,_which_isn't_the_chosen_one": {"its_metals_(and_how_many_O_each_has)": "W at 1.90 Å (6 O), In at 2.09 Å (5 O), In at 2.55 Å (6 O)", "Bader_charge_e": -1.2, "electron's_potential_energy_over_the_mean_at_O_eV": -0.21}}, "search": "34 relaxations at neighbouring places, 72 NEBs and 61 saddles", "hops": [{"hop": "the vacancy moves", "saddles_on_the_way": 3, "at_the_highest": "a rearrangement on the way", "film's_change": {"furthest_move": "O by 2.18 Å", "move_over_0.5_Å": "12 O, 5 In and 1 W", "bonds_broken": "12 In–O", "bonds_made": "14 In–O"}, "saddle": {"its_unstable_mode_moves_most": "O", "moving_O's_metals": "W at 1.77 Å (4 O), In at 2.55 Å (5 O)", "atoms_within_3.5_Å_of_the_moving_O_xyz": "O 0.00 0.00 0.00; W -0.37 1.44 0.95; In 1.23 -0.23 -2.22; O 0.47 1.04 2.51; In -0.62 -2.33 1.39; O -2.14 1.46 1.07; O 0.10 2.85 -0.07; O -2.73 -0.52 -0.96; O -1.07 -2.78 -0.69; O 2.80 -0.91 -1.07; O 2.31 -1.16 1.96; O 0.89 1.77 -2.65; O -0.32 -1.25 -3.16", "imaginary_wavenumber_cm⁻¹": 62}, "end": {"metals_about_the_emptied_site": "In2W"}, "end_over_the_start_eV": {"r²SCAN": 0.46, "HSE06": 0.58, "DD-PBE0": 0.59, "HISS": 0.74, "HSE06, relaxed": 0.57}, "barrier_eV": {"r²SCAN": 0.64, "HSE06": 0.63, "DD-PBE0": 0.64, "HISS": 0.7, "HSE06, relaxed": 0.66}, "barrier's_range_across_methods": {"eV": 0.07, "percent_of_their_mean": 11}, "zero-point_change_eV": 0.0, "other_saddles_that_slow_it": [{"over_r²SCAN's_highest_eV": {"r²SCAN": -0.01, "HSE06": 0.01, "DD-PBE0": 0.01, "HISS": 0.02}, "imaginary_wavenumber_cm⁻¹": 46, "zero-point_change_eV": -0.01, "prefactor_THz": {"100 °C": 9.4, "250 °C": 9.0, "400 °C": 8.8}}], "rates": {"100 °C": {"prefactor_THz": 1.5, "log10_of_the_rate_per_second": {"r²SCAN": 3.5, "HSE06": 3.5, "DD-PBE0": 3.4, "HISS": 2.5, "HSE06, relaxed": 3.2}, "range_in_decades": 1.0}, "250 °C": {"prefactor_THz": 1.5, "log10_of_the_rate_per_second": {"r²SCAN": 5.9, "HSE06": 6.0, "DD-PBE0": 5.9, "HISS": 5.3, "HSE06, relaxed": 5.7}, "range_in_decades": 0.7}, "400 °C": {"prefactor_THz": 1.5, "log10_of_the_rate_per_second": {"r²SCAN": 7.3, "HSE06": 7.3, "DD-PBE0": 7.3, "HISS": 6.8, "HSE06, relaxed": 7.2}, "range_in_decades": 0.5}}, "notes": ["In HISS there is little or no barrier back, so the end wouldn't last.", "Its rates count the other saddle given too, while the barrier and the prefactor beside them are those of r²SCAN's highest alone. A height over it is from single points at both saddles, as the search left them, with spin tested only at a narrow gap. Relaxed HSE06 takes HSE06's."]}, {"hop": "the vacancy moves", "saddles_on_the_way": 2, "film's_change": {"furthest_move": "O by 2.04 Å", "move_over_0.5_Å": "9 O and 5 In", "bonds_broken": "9 In–O and 1 W–O", "bonds_made": "8 In–O and 1 W–O"}, "saddle": {"its_unstable_mode_moves_most": "O", "moving_O's_metals": "In at 2.06 Å (5 O), W at 2.08 Å (5 O)", "atoms_within_3.5_Å_of_the_moving_O_xyz": "O 0.00 0.00 0.00; In 0.95 -1.60 0.88; W -0.29 1.13 1.72; O -2.01 0.80 1.34; O 0.23 2.52 0.61; O 1.76 0.47 -2.07; In -2.71 0.03 -0.53; O 0.62 -0.23 2.74; W 0.12 0.25 -2.81; O -0.66 -2.32 1.90; O -1.75 0.27 -2.51; O 0.16 2.41 -2.16; In 1.97 2.41 -0.97; O 3.17 1.11 0.08; O 0.22 -1.52 -3.00; O -2.82 -1.95 0.07", "imaginary_wavenumber_cm⁻¹": 78}, "end": {"metals_about_the_emptied_site": "In2W"}, "end_over_the_start_eV": {"r²SCAN": -0.36, "HSE06": -0.3, "DD-PBE0": -0.29, "HISS": -0.2, "HSE06, relaxed": -0.29}, "barrier_eV": {"r²SCAN": 0.78, "HSE06": 0.9, "DD-PBE0": 0.91, "HISS": 1.07, "HSE06, relaxed": 0.91}, "barrier's_range_across_methods": {"eV": 0.29, "percent_of_their_mean": 32}, "zero-point_change_eV": -0.03, "rates": {"100 °C": {"prefactor_THz": 6.6, "log10_of_the_rate_per_second": {"r²SCAN": 2.3, "HSE06": 0.7, "DD-PBE0": 0.6, "HISS": -1.6, "HSE06, relaxed": 0.6}, "range_in_decades": 3.9}, "250 °C": {"prefactor_THz": 5.7, "log10_of_the_rate_per_second": {"r²SCAN": 5.2, "HSE06": 4.1, "DD-PBE0": 4.0, "HISS": 2.5, "HSE06, relaxed": 4.0}, "range_in_decades": 2.8}, "400 °C": {"prefactor_THz": 5.3, "log10_of_the_rate_per_second": {"r²SCAN": 6.9, "HSE06": 6.0, "DD-PBE0": 5.9, "HISS": 4.7, "HSE06, relaxed": 5.9}, "range_in_decades": 2.2}}}, {"hop": "the vacancy moves", "saddles_on_the_way": 2, "film's_change": {"furthest_move": "O by 2.59 Å", "move_over_0.5_Å": "14 O and 10 In", "bonds_broken": "14 In–O", "bonds_made": "12 In–O and 1 W–O"}, "saddle": {"its_unstable_mode_moves_most": "O", "moving_O's_metals": "In at 2.02 Å (4 O), In at 2.34 Å (5 O), W at 2.37 Å (6 O)", "atoms_within_3.5_Å_of_the_moving_O_xyz": "O 0.00 0.00 0.00; In -0.37 -0.86 -1.78; In -1.35 1.82 0.56; W 2.25 -0.59 0.47; O 1.38 -1.11 2.02; O 2.52 0.60 -0.94; O -0.81 1.09 2.50; O 0.42 2.92 0.65; In -0.49 -0.95 2.94; O 2.33 -2.18 -0.32; O 2.52 1.53 1.54; O -2.44 -1.30 2.03; O 0.22 0.23 -3.42; O 0.25 -2.85 -1.93", "imaginary_wavenumber_cm⁻¹": 54}, "end": {"metals_about_the_emptied_site": "In3"}, "end_over_the_start_eV": {"r²SCAN": 0.88, "HSE06": 0.91, "DD-PBE0": 0.91, "HISS": 0.86, "HSE06, relaxed": 0.93}, "barrier_eV": {"r²SCAN": 1.19, "HSE06": 1.25, "DD-PBE0": 1.26, "HISS": 1.3, "HSE06, relaxed": 1.28}, "barrier's_range_across_methods": {"eV": 0.11, "percent_of_their_mean": 9}, "zero-point_change_eV": -0.01, "rates": {"100 °C": {"prefactor_THz": 0.97, "log10_of_the_rate_per_second": {"r²SCAN": -4.1, "HSE06": -4.9, "DD-PBE0": -5.0, "HISS": -5.6, "HSE06, relaxed": -5.3}, "range_in_decades": 1.5}, "250 °C": {"prefactor_THz": 0.93, "log10_of_the_rate_per_second": {"r²SCAN": 0.5, "HSE06": -0.1, "DD-PBE0": -0.1, "HISS": -0.6, "HSE06, relaxed": -0.3}, "range_in_decades": 1.1}, "400 °C": {"prefactor_THz": 0.91, "log10_of_the_rate_per_second": {"r²SCAN": 3.0, "HSE06": 2.6, "DD-PBE0": 2.6, "HISS": 2.2, "HSE06, relaxed": 2.4}, "range_in_decades": 0.8}}}], "notes": ["The search ended while the defect was still finding lower forms, so few of this one's hops were tried."]}, {"charge": "0", "start": {"vacant_O_site_in_the_perfect_film": {"its_metals_(and_how_many_O_each_has)": "In at 2.07 Å (4 O), In at 2.11 Å (5 O), In at 2.22 Å (6 O), In at 2.54 Å (6 O)", "Bader_charge_e": -1.28, "electron's_potential_energy_over_the_mean_at_O_eV": -0.13}, "trapped_electrons": {"of_the_highest_filled_level": "In with 3 O has 20% (and gains 0.66 e), In with 4 O has 14% (and gains 0.47 e)", "closest_of_those_metals": "In–In at 2.87 Å, against 3.51 in the perfect film"}}, "search": "13 relaxations at neighbouring places, 21 NEBs and 21 saddles", "hops": [{"hop": "the vacancy moves", "saddles_on_the_way": 2, "film's_change": {"furthest_move": "O by 2.53 Å", "move_over_0.5_Å": "4 O and 2 In", "bonds_broken": "2 In–O", "bonds_made": "3 In–O"}, "saddle": {"its_unstable_mode_moves_most": "O", "moving_O's_metals": "In at 1.99 Å (5 O), In at 2.08 Å (5 O), In at 2.18 Å (5 O), In at 2.60 Å (4 O)", "atoms_within_3.5_Å_of_the_moving_O_xyz": "O 0.00 0.00 0.00; In 1.57 0.29 -1.19; In 0.53 -0.03 2.01; In -2.16 0.34 -0.04; In -1.00 -2.24 -0.86; O -1.56 0.59 2.09; O 2.52 -1.35 0.21; O 0.17 -2.12 2.33; O -1.83 2.44 -0.87; O 1.20 1.94 -2.40; O 2.04 -1.38 -2.27; O 0.83 2.15 2.52; O -2.60 -0.06 -2.27", "imaginary_wavenumber_cm⁻¹": 108}, "end": {"trapped_electrons": {"of_the_highest_filled_level": "In with 5 O has 17% (and gains 0.54 e), In with 5 O has 15% (and gains 0.43 e)", "closest_of_those_metals": "In–In at 2.76 Å, against 3.15 in the perfect film"}, "metals_about_the_emptied_site": "In3"}, "end_over_the_start_eV": {"r²SCAN": -0.27, "HSE06": -0.37, "DD-PBE0": -0.37, "HISS": -0.44, "HSE06, relaxed": -0.38}, "barrier_eV": {"r²SCAN": 0.33, "HSE06": 0.23, "DD-PBE0": 0.25, "HISS": 0.24}, "barrier's_range_across_methods": {"eV": 0.09, "percent_of_their_mean": 36}, "zero-point_change_eV": 0.02, "rates": {"100 °C": {"prefactor_THz": 4.1, "log10_of_the_rate_per_second": {"HSE06": 9.5, "DD-PBE0": 9.2, "HISS": 9.4}, "range_in_decades": 0.3}, "250 °C": {"prefactor_THz": 4.9, "log10_of_the_rate_per_second": {"HSE06": 10.4, "DD-PBE0": 10.2, "HISS": 10.4}, "range_in_decades": 0.2}, "400 °C": {"prefactor_THz": 5.3, "log10_of_the_rate_per_second": {"HSE06": 11.0, "DD-PBE0": 10.8, "HISS": 10.9}, "range_in_decades": 0.2}}, "notes": ["At the saddle, in r²SCAN, the highest filled level lies over the conduction edge or within 0.3 eV of it, so in a larger cell the band may take its electrons.", "At the saddle, relaxing in HSE06 led to another structure, with a move of 0.6 Å, so that has no value."]}], "notes": ["The search went on past any minimum in which its electrons stayed on the same two metals, or in the same lone pair of a Sn, Sb or Ge, and counted that as its own site."]}], "note_on_the_runs": "A run of rough relaxations has up to four, with the time of all and the steps of the longest.", "run_times": ["rough r²SCAN relaxations of a search, in our DFT code, 20 runs (164 atoms): 397 to 2,348 s each on 4 vCPUs (AMD EPYC, AMD EPYC 9755, Intel Xeon).", "rough r²SCAN bands, with their saddles and descents, in our DFT code, 93 runs (164 atoms): 226 to 8,588 s each on 4 vCPUs (AMD EPYC, AMD EPYC 9755, Intel Xeon).", "r²SCAN saddle search and single point, in our DFT code, 4 runs (164 atoms): 388 to 418 s each on 8 vCPUs (AMD EPYC, AMD EPYC 9755).", "single points in HSE06, DD-PBE0, HISS, with the search for lower states, in our DFT code, 8 runs (164 atoms): 43 to 128 s each on one H100.", "HSE06 saddle search and single point, in our DFT code, 4 runs (164 atoms): 33 to 78 s each on one H100.", "r²SCAN relaxation and single point, in our DFT code, 4 runs (164 atoms): 282 to 486 s each on 8 vCPUs (AMD EPYC, AMD EPYC 9755).", "HSE06 relaxation and single point, in our DFT code, 4 runs (164 atoms): 24 to 25 s each on one H100.", "the whole cell's rough r²SCAN force constants, by finite differences, in our DFT code, 7 runs (164 atoms): 170 to 196 s each on one H100.", "single points in r²SCAN, HSE06, DD-PBE0, HISS, with the search for lower states, in our DFT code, 2 runs (164 atoms): 46 to 47 s each on one H100."]}